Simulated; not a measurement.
{"property": "XPS core-level shifts at a defect", "host": "zinc-blende GaSb", "formula": "GaSb", "space_group": "F-43m", "defect": "Ga on a site of Sb next to Si on a site of Sb", "symbol": "Ga_Sb–Si_Sb(-1)", "charge": -1, "method": "Every value is calculated by DFT, and not measured, in the plane-wave PAW program VASP 6.6.1. The cell has 216 sites, on a lattice from r²SCAN in our DFT code, with one mean-value k-point, a cutoff of 410 eV, a finer grid for the density than usual and the PAW files Ga_GW, Sb_d_GW and Si_GW. The start is the lowest state of this charge in an earlier search of many sites, shapes and spins, in r²SCAN and HSE06. Its relaxation is in the meta-GGA r²SCAN, as a closed shell. The warm-ups start from neutral atoms' density, which in a charged cell draws a harmless warning from VASP's mixer (BRMIX).", "no_result_in_r²SCAN": "A run crashed, or passed its limit of time or memory. So no shift is given, which doesn't show that the real defect lacks this charge.", "run_times": ["r²SCAN relaxation in VASP, with no result as it passed its time limit: 25,204 s on 16 vCPUs (Intel Xeon).", "r²SCAN relaxation of the perfect cell in VASP, with core levels (216 atoms): 5,455 s on 16 vCPUs (Intel Xeon).", "r²SCAN relaxation in VASP, with core levels and a triplet's single point (216 atoms): 6,069 s on 16 vCPUs (AMD EPYC)."]}